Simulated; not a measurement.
{"formula": "Ni6Ga2H", "space_group": "Fm-3m", "property": "plasma frequency and Fermi velocity", "method": {"name": "r²SCAN", "program": "The DFT code and BoltzTraP2 26.3.1", "known_error": "In our tests on 28 metals, its plasma frequencies missed the measured ones by 13% in the median and were mostly too high, most of all in the magnets Fe and FeSn, at 1.7 and 2.6 times the measured."}, "notes": ["BoltzTraP2 interpolated the bands from 511 irreducible k-points. The sums over the Fermi surface are at 300 K, without spin–orbit coupling. The plasma frequency is Drude's, unscreened. All electrons are taken to have one mean free path λ, which isn't calculated. Correlations that make electrons heavier are left out.", "These are the figures of the magnetic order that is given, and can change much with that order."], "caution": "The crystal's structure or ground state is in some doubt; see the notes after the results.", "structure": {"cell": {"a": 7.123}, "sites": [["Ni", "24e", 0.2531, 0, 0], ["Ga", "8c", 0.25, 0.25, 0.25], ["H", "4a", 0, 0, 0]], "relaxed_in": "r²SCAN", "starting_structure": "a guess, made by putting other elements into another crystal's structure, and relaxing or resizing it with learned potentials"}, "values": {"plasma_frequency_eV": 3.22, "rms_fermi_velocity_1e5_m_per_s": 2.37, "resistivity_times_mean_free_path_1e-16_ohm_m2": 13.6, "spin_polarisation_of_current_percent": -7}, "ground_state": {"method": "r²SCAN", "program": "dft", "energy_above_hull_meV_per_atom": 0, "magnetic_order": "ferromagnetic"}, "notes_on_the_results": {"notes": ["The mean plasma frequency is 2.20 eV for the majority spin and 2.35 eV for the minority spin, which add in squares. In these sums the two spins have 0.08 and 0.63 states per eV and atom, with root-mean-square velocities of 4.74 and 1.84 × 10⁵ m/s. With one relaxation time, the current's spin polarisation is 7%, in favour of the minority spin.", "The remaining notes are on the crystal's structure and ground state.", "Learned potentials relaxed some other structures of this formula and put them higher, and DFT didn't calculate them, so one may still be lower.", "DFT often gives a metal weak moments that the real one lacks, so this one's may not be real."]}, "run_times": {"this_property": ["r²SCAN single point with band energies (9 atoms, 1,024 k-points, bands at 35 k-points, spin-polarised): 7 s on 4 vCPUs (AMD EPYC).", "r²SCAN single point with band energies, 6 runs (9 atoms, 1,024 k-points, spin-polarised): from 10 s (bands at 84 k-points) to 35 s (bands at 320 k-points) on 16 vCPUs (Intel Xeon), summing to 2.3 min.", "BoltzTraP2, band interpolation and Boltzmann transport, 4 runs (9 atoms, 20 bands): from 8 s (35 irreducible k-points) to 16 s (511 irreducible k-points) on 4 vCPUs (AMD EPYC), summing to 43 s.", "Together these used 40 vCPU-minutes."]}}